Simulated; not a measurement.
{"material": "P-31m Ta₂N(10-10) on Pnma SrCaGe(001)", "family": "metals on semiconductors and insulators", "design": {"substrate": "SrCaGe", "film": "Ta2N", "fit": 1}, "method": "One abrupt interface between two stoichiometric slabs in vacuum, at 0 K, with the film strained to the substrate. Indices are on the axes of each space group's standard setting. Each crystal was relaxed beforehand in r²SCAN+rVV10 in VASP. The learned potential PET-MAD ranked its faces and endings, and with D3 chose the arrangement, and but for magnetic metals and some other magnets set the film's thinning and inner displacements and each slab's far face, which DFT holds as they are. r²SCAN+rVV10 in our DFT code (PAW, 480 eV, dipole correction) relaxed up to 6 Å on each side of the interface, and the same atoms of each slab alone, for up to three pairs of endings. The values are those of the pair with the highest work of separation less the cost of its two cuts, which is the potential's less what the bare slabs gain in DFT. Band edges are those of the unstrained bulk crystals in HSE06, plus any spin–orbit shift from r²SCAN in VASP, lined up by the atoms' potentials in each slab's middle, and followed to the interface along any field there.", "check_against_measurements": {"summary": "The barriers were compared with published measurements on 249 pairs, whatever face was measured and with a pair's two barriers related by its measured gap, and were 0.45 eV off for electrons and 0.53 for holes (root mean square), with the largest misses on wide gaps. Their differences between two substrates under one metal beat predicting none, though for electrons only narrowly without the gaps of over 5 eV, but those between two metals on one substrate didn't: they were 0.44 eV off against 0.38, though 70% of those measured at 0.2 eV or more had the right sign. The works were compared with those of 62 pairs, mostly from liquid drops on ceramics or glass and then raised by 28% (the median by which the solid metals' calculated surface energies exceed their liquids' measured surface tensions), and were 0.76 J/m² too high on average, most of all on nitrides, SiC and diamond, and their differences were worse than predicting none (1.04 against 0.54 J/m²). The dipole is unchecked. Where two metals' barriers were calculated to differ by 0.65 eV or more, the measured difference was typically a third of that, so a ranking of metals is the calculation's, and may not hold in real contacts. The 25 electron barriers that were calculated at 0.6 eV or less, with 1.5 eV or more for holes, were 0.5 eV too low on average. About a fifth of the library was added after this comparison: most of its magnets, ordered alloys and semimetals, every crystal of over 24 atoms, and those with Pr, Nd or a noble gas. Eleven electron barriers with those metals, seven of them Cr's, were then 0.77 eV off, or 0.43 without Cr on BN, which was 2.2 eV too low. Three more were stopped unfinished.", "properties": {"electron barrier": {"bar": "missed, with an error in a change of substrate of 0.63 eV, against a bar of 0.40 and 1.31 for predicting no change", "least_change_taken_as_resolved": "0.65 eV"}, "hole barrier": {"bar": "missed, with an error in a change of substrate of 0.80 eV, against a bar of 0.40 and 1.71 for predicting no change", "least_change_taken_as_resolved": "0.8 eV"}}, "failed": {"a barrier's change between two metals on one substrate": "an error of 0.44 eV, against a bar of 0.40 and 0.38 for predicting no change", "work of separation": "an error in a change of 1.04 J/m², against a bar of 0.45 and 0.54 for predicting no change"}}, "known_limit": "Against measurements of liquid metals on crystals with a gap, this method's works of separation did worse than predicting no change. They are those of ideal, clean faces, and can be many times the measured ones, above all on diamond, SiC and nitrides.", "warnings": ["Nothing tests how far the two crystals would react in time, or whether this interface could be grown. Other faces, endings or oxygen contents can give very different values."], "caution": "Some of these results are doubtful; see the notes after them.", "substrate": {"formula": "SrCaGe", "space_group": "Pnma", "lattice_lengths_A": [8.089, 4.923, 9.116], "face": "(001)", "cells_in_the_ending": 1, "outer_planes_before_relaxing": "Sr, CaGe at 0.8 Å, CaGe at 2.5 Å", "on_the_relaxed_bare_face": "each element's outermost atom lies at a depth of 0.0 Å for Sr, 0.8 Å for Ca and 0.8 Å for Ge", "hse06_gap_eV": 0.86, "r2scan_rvv10_gap_without_spin_orbit_coupling_eV": 0.73, "spin_orbit_coupling_included": true, "bare_ionisation_energy_eV": 2.68, "bare_electron_affinity_eV": 1.83}, "film": {"formula": "Ta2N", "space_group": "P-31m", "lattice_lengths_A": [5.279, 5.279, 4.923], "face": "(10-10)", "cells_in_the_ending": 1, "outer_planes_before_relaxing": "Ta₂N, Ta₂N at 1.5 Å", "on_the_relaxed_bare_face": "each element's outermost atom lies at a depth of 0.0 Å for N and 0.1 Å for Ta", "note": "The lattice lengths are the unstrained crystal's, and the bare levels the strained film's.", "bare_work_function_eV": 4.25}, "fit": "3 cells of Ta₂N(10-10) on 2 of SrCaGe(001), with [0001] along [010], in 79.6 Å² and 141 atoms; the film is strained by +2.1% and +0.0% in the plane and −0.8% along its normal", "values": {"electron_barrier_eV": 0.66, "hole_barrier_eV": 0.2, "work_of_separation_J_per_m2": 1.96, "shortest_distance_across_A": 2.49, "interface_dipole_eV": 1.77}, "standard_errors": {}, "definitions": {"electron_barrier_eV": "The substrate's conduction edge less the Fermi level.", "hole_barrier_eV": "The Fermi level less the substrate's valence edge.", "work_of_separation_J_per_m2": "The energy to part the interface into two relaxed slabs, with the film still strained.", "shortest_distance_across_A": "The shortest distance between an atom of the substrate and one of the film.", "interface_dipole_eV": "How far joining raises the film's levels against the substrate's, from where a common vacuum level puts them."}, "search": ["the learned potential PET-MAD, with D3's dispersion, relaxed 32 placings, and has a work of separation of 2.08 J/m² for this one", "SrCaGe ends, before relaxing and in one cell of its face, in Sr, CaGe at 0.8 Å, CaGe at 2.5 Å", "Ta₂N ends, before relaxing and in one cell of its face, in Ta₂N, Ta₂N at 1.5 Å"], "other_endings": [], "bonding": "shortest distance across 2.49 Å (N–Sr, the film's atom first); contacts within 1.17 times their covalent radii and 0.7 Å of both atoms' shortest: N–Sr 2.5 per nm² at 2.49–2.92 Å, N–Ca 2.5 per nm² at 2.49–2.52 Å, Ta–Ge 5.0 per nm² at 2.59–3.14 Å, Ta–Sr 3.8 per nm² at 3.06–3.25 Å, Ta–Ca 3.8 per nm² at 3.15–3.74 Å", "structure": {"cell_A": [[4.923, 0.0, 0.0], [0.0, 16.178, 0.0], [0.0, 0.0, 50.4]], "symbols": "Sr Ge Ca Ca Ge Sr Sr Ge Ca Ca Ge Sr Sr Ge Ca Ca Ge Sr Sr Ge Ca Ca Ge Sr Sr Ge Ca Ca Ge Sr Sr Ge Ca Ca Ge Sr Sr Ge Ca Ca Ge Sr Sr Ge Ca Ca Ge Sr Sr Ge Ca Ca Ge Sr Sr Ge Ca Ca Ge Sr Ta Ta N Ta Ta N Ta Ta N Ta Ta N Ta Ta N Ta Ta N Ta Ta N Ta Ta N Ta Ta N Ta Ta N Ta Ta N Ta Ta N Ta Ta N Ta Ta N Ta Ta N Ta Ta N Ta Ta N Ta Ta N Ta Ta N Ta Ta N Ta Ta N Ta Ta N Ta Ta N Ta Ta N Ta Ta N Ta Ta N Ta Ta N", "substrate_atoms": 60, "positions_from_the_learned_potential_A": [[3.69, 3.72, 7.56], [1.23, 1.97, 8.39], [1.23, 7.1, 8.37], [3.69, 1.13, 9.86], [3.69, 6.14, 9.99], [1.23, 3.94, 10.79], [1.23, 7.97, 12.06], [3.69, 2.16, 12.75], [3.69, 5.24, 13.04], [1.23, 2.85, 14.39], [1.23, 5.93, 14.68], [3.69, 0.17, 15.35], [3.69, 4.22, 16.64], [1.23, 1.89, 17.31], [1.23, 6.89, 17.6], [3.69, 1.19, 18.95], [3.69, 6.2, 19.24], [1.23, 3.87, 19.9], [1.23, 7.91, 21.2], [3.69, 2.16, 21.86], [3.69, 5.24, 22.15], [1.23, 2.85, 23.51], [1.23, 5.93, 23.8], [3.68, 0.24, 24.47], [3.75, 4.23, 25.81], [1.2, 1.68, 26.12], [1.26, 7.39, 28.72], [3.77, 0.8, 28.56], [3.93, 4.96, 29.14], [1.37, 3.01, 28.65], [3.69, 11.81, 7.56], [1.23, 10.06, 8.39], [1.23, 15.19, 8.37], [3.69, 9.22, 9.86], [3.69, 14.23, 9.99], [1.23, 12.03, 10.79], [1.23, 16.06, 12.06], [3.69, 10.25, 12.75], [3.69, 13.33, 13.04], [1.23, 10.94, 14.39], [1.23, 14.02, 14.68], [3.69, 8.26, 15.35], [3.69, 12.31, 16.64], [1.23, 9.98, 17.31], [1.23, 14.98, 17.6], [3.69, 9.28, 18.95], [3.69, 14.29, 19.24], [1.23, 11.96, 19.9], [1.23, 16.0, 21.2], [3.69, 10.25, 21.86], [3.69, 13.33, 22.15], [1.23, 10.94, 23.51], [1.23, 14.02, 23.8], [3.7, 8.19, 24.76], [3.67, 12.34, 25.53], [1.23, 10.04, 26.49], [1.21, 15.09, 26.63], [3.7, 10.1, 28.3], [3.63, 14.17, 28.17], [1.17, 12.49, 28.71], [1.45, 4.93, 42.7], [3.48, 8.41, 42.7], [2.46, 6.67, 42.84], [3.73, 5.74, 41.35], [1.19, 7.59, 41.34], [0.0, 3.97, 41.42], [3.7, 8.49, 39.82], [1.22, 4.85, 39.82], [2.46, 6.67, 39.84], [1.23, 7.56, 38.31], [3.7, 5.78, 38.31], [2.46, 3.98, 38.3], [3.72, 8.47, 36.8], [1.2, 4.87, 36.8], [0.0, 6.67, 36.8], [3.7, 5.78, 35.31], [1.23, 7.56, 35.32], [2.47, 9.38, 35.32], [1.21, 4.85, 33.83], [3.69, 8.48, 33.82], [2.47, 6.66, 33.8], [3.73, 5.79, 32.28], [1.15, 7.54, 32.34], [4.92, 9.35, 32.29], [3.53, 8.41, 30.94], [1.37, 4.92, 30.97], [2.39, 6.71, 30.84], [1.45, 15.71, 42.7], [3.48, 3.01, 42.7], [2.46, 1.28, 42.84], [3.73, 0.35, 41.35], [1.19, 2.2, 41.34], [0.0, 14.76, 41.42], [3.7, 3.09, 39.82], [1.22, 15.64, 39.82], [2.46, 1.28, 39.84], [1.23, 2.16, 38.31], [3.7, 0.39, 38.31], [2.46, 14.76, 38.3], [3.72, 3.08, 36.8], [1.2, 15.66, 36.8], [0.0, 1.28, 36.8], [3.71, 0.38, 35.27], [1.23, 2.14, 35.27], [2.46, 3.97, 35.31], [1.21, 15.64, 33.74], [3.71, 3.06, 33.83], [2.47, 1.25, 33.72], [3.74, 0.36, 32.19], [1.19, 2.15, 32.2], [0.01, 3.97, 32.31], [3.58, 3.08, 30.95], [1.46, 15.68, 30.77], [2.49, 1.32, 30.63], [1.45, 10.32, 42.7], [3.48, 13.8, 42.7], [2.46, 12.06, 42.84], [3.73, 11.13, 41.35], [1.19, 12.98, 41.34], [0.0, 9.36, 41.42], [3.7, 13.88, 39.82], [1.22, 10.25, 39.82], [2.46, 12.06, 39.84], [1.23, 12.95, 38.31], [3.7, 11.17, 38.31], [2.46, 9.37, 38.3], [3.72, 13.86, 36.8], [1.2, 10.26, 36.8], [0.0, 12.06, 36.8], [3.7, 11.19, 35.28], [1.22, 12.96, 35.27], [2.46, 14.76, 35.27], [1.21, 10.26, 33.83], [3.71, 13.88, 33.75], [2.47, 12.07, 33.74], [3.75, 11.15, 32.23], [1.16, 12.95, 32.23], [0.01, 14.76, 32.11], [3.53, 13.79, 30.78], [1.44, 10.17, 30.96], [2.44, 12.0, 30.77]], "relaxed_positions_A": [[3.69, 3.72, 7.56], [1.23, 1.97, 8.39], [1.23, 7.1, 8.37], [3.69, 1.13, 9.86], [3.69, 6.14, 9.99], [1.23, 3.94, 10.79], [1.23, 7.97, 12.06], [3.69, 2.16, 12.75], [3.69, 5.24, 13.04], [1.23, 2.85, 14.39], [1.23, 5.93, 14.68], [3.69, 0.17, 15.35], [3.69, 4.22, 16.64], [1.23, 1.89, 17.31], [1.23, 6.89, 17.6], [3.69, 1.19, 18.95], [3.69, 6.2, 19.24], [1.23, 3.87, 19.9], [1.23, 7.91, 21.2], [3.69, 2.16, 21.86], [3.69, 5.24, 22.15], [1.23, 2.85, 23.51], [1.23, 5.93, 23.8], [3.67, 0.23, 24.44], [3.75, 4.26, 25.78], [1.17, 1.65, 26.12], [1.29, 7.47, 28.76], [3.75, 0.77, 28.62], [3.9, 4.96, 29.13], [1.37, 3.08, 28.6], [3.69, 11.81, 7.56], [1.23, 10.06, 8.39], [1.23, 15.19, 8.37], [3.69, 9.22, 9.86], [3.69, 14.23, 9.99], [1.23, 12.03, 10.79], [1.23, 16.06, 12.06], [3.69, 10.25, 12.75], [3.69, 13.33, 13.04], [1.23, 10.94, 14.39], [1.23, 14.02, 14.68], [3.69, 8.26, 15.35], [3.69, 12.31, 16.64], [1.23, 9.98, 17.31], [1.23, 14.98, 17.6], [3.69, 9.28, 18.95], [3.69, 14.29, 19.24], [1.23, 11.96, 19.9], [1.23, 16.0, 21.2], [3.69, 10.25, 21.86], [3.69, 13.33, 22.15], [1.23, 10.94, 23.51], [1.23, 14.02, 23.8], [3.69, 8.16, 24.75], [3.66, 12.32, 25.52], [1.24, 10.0, 26.52], [1.2, 15.08, 26.62], [3.7, 10.06, 28.3], [3.6, 14.14, 28.19], [1.15, 12.48, 28.76], [1.46, 4.95, 42.75], [3.49, 8.43, 42.75], [2.47, 6.7, 42.89], [3.74, 5.77, 41.4], [1.21, 7.62, 41.4], [0.02, 4.0, 41.48], [3.72, 8.51, 39.87], [1.23, 4.88, 39.87], [2.48, 6.7, 39.89], [1.24, 7.58, 38.36], [3.71, 5.81, 38.36], [2.48, 4.0, 38.35], [3.73, 8.5, 36.85], [1.22, 4.9, 36.85], [0.02, 6.7, 36.85], [3.72, 5.8, 35.36], [1.24, 7.59, 35.36], [2.48, 9.4, 35.36], [1.24, 4.88, 33.84], [3.73, 8.52, 33.85], [2.49, 6.7, 33.86], [3.73, 5.83, 32.33], [1.19, 7.59, 32.34], [4.94, 9.39, 32.32], [3.58, 8.44, 31.0], [1.38, 4.98, 31.01], [2.45, 6.74, 30.87], [1.46, 15.74, 42.75], [3.49, 3.04, 42.75], [2.47, 1.3, 42.89], [3.74, 0.38, 41.4], [1.21, 2.23, 41.4], [0.02, 14.78, 41.48], [3.72, 3.12, 39.87], [1.23, 15.67, 39.87], [2.48, 1.3, 39.89], [1.24, 2.19, 38.36], [3.71, 0.42, 38.36], [2.48, 14.79, 38.35], [3.73, 3.1, 36.85], [1.22, 15.68, 36.85], [0.02, 1.3, 36.85], [3.72, 0.41, 35.32], [1.23, 2.18, 35.32], [2.48, 3.99, 35.36], [1.23, 15.67, 33.77], [3.73, 3.1, 33.84], [2.48, 1.3, 33.79], [3.73, 0.41, 32.23], [1.19, 2.17, 32.22], [0.02, 4.02, 32.33], [3.58, 3.17, 30.97], [1.43, 15.73, 30.88], [2.47, 1.36, 30.68], [1.46, 10.35, 42.75], [3.49, 13.83, 42.75], [2.47, 12.09, 42.89], [3.74, 11.16, 41.4], [1.21, 13.01, 41.4], [0.02, 9.39, 41.48], [3.72, 13.91, 39.87], [1.23, 10.27, 39.87], [2.48, 12.09, 39.89], [1.24, 12.98, 38.36], [3.71, 11.2, 38.36], [2.48, 9.4, 38.35], [3.73, 13.89, 36.85], [1.22, 10.29, 36.85], [0.02, 12.09, 36.85], [3.71, 11.22, 35.34], [1.23, 12.99, 35.32], [2.47, 14.79, 35.32], [1.24, 10.29, 33.84], [3.72, 13.91, 33.78], [2.48, 12.1, 33.8], [3.75, 11.21, 32.24], [1.19, 12.97, 32.25], [-0.0, 14.79, 32.19], [3.57, 13.85, 30.81], [1.41, 10.2, 30.95], [2.46, 12.03, 30.83]], "largest_force_eV_per_A": 0.037}, "notes_on_the_results": {"warnings": ["The joined cell has rearranged, moving an atom of Ca in SrCaGe by 2.1 Å, and another search could end elsewhere."]}, "run_times": ["structure search with the learned potential PET-MAD and D3 (141 atoms): 241 s on 16 vCPUs (AMD EPYC).", "r²SCAN+rVV10 potentials and edges of a bulk crystal in our DFT code (12 atoms): 16 s on 16 vCPUs (AMD EPYC).", "HSE06 band edges of a bulk crystal in our DFT code (12 atoms): 9 s on 16 vCPUs (AMD EPYC).", "r²SCAN+rVV10 relaxation of a slab in our DFT code, 3 runs (60 to 141 atoms): 97 to 1,074 s each on 16 vCPUs (Intel Xeon).", "r²SCAN+rVV10 single point of a slab in our DFT code (141 atoms): 381 s on 60 vCPUs (Intel Xeon).", "r²SCAN+rVV10 single point of a slab in our DFT code, 2 runs (60 to 81 atoms): 105 to 168 s each on 16 vCPUs (Intel Xeon)."]}